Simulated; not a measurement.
{"material": "P4₂/mnm RuO₂(100) on F-43m AlP(110)", "family": "metals on semiconductors and insulators", "design": {"substrate": "AlP", "film": "RuO2", "fit": 1}, "method": "One abrupt interface between two stoichiometric slabs in vacuum, at 0 K, with the film strained to the substrate. Indices are on the axes of each space group's standard setting. Each crystal was relaxed beforehand in r²SCAN+rVV10 in VASP. The learned potential PET-MAD ranked its faces and endings, and with D3 chose the arrangement, and but for magnetic metals and some other magnets set the film's thinning and inner displacements and each slab's far face, which DFT holds as they are. r²SCAN+rVV10 in our DFT code (PAW, 480 eV, dipole correction) relaxed up to 6 Å on each side of the interface, and the same atoms of each slab alone, for up to three pairs of endings. The values are those of the pair with the highest work of separation less the cost of its two cuts, which is the potential's less what the bare slabs gain in DFT. Band edges are those of the unstrained bulk crystals in HSE06, plus any spin–orbit shift from r²SCAN in VASP, lined up by the atoms' potentials in each slab's middle, and followed to the interface along any field there.", "check_against_measurements": {"summary": "The barriers were compared with published measurements on 249 pairs, whatever face was measured and with a pair's two barriers related by its measured gap, and were 0.45 eV off for electrons and 0.53 for holes (root mean square), with the largest misses on wide gaps. Their differences between two substrates under one metal beat predicting none, though for electrons only narrowly without the gaps of over 5 eV, but those between two metals on one substrate didn't: they were 0.44 eV off against 0.38, though 70% of those measured at 0.2 eV or more had the right sign. The works were compared with those of 62 pairs, mostly from liquid drops on ceramics or glass and then raised by 28% (the median by which the solid metals' calculated surface energies exceed their liquids' measured surface tensions), and were 0.76 J/m² too high on average, most of all on nitrides, SiC and diamond, and their differences were worse than predicting none (1.04 against 0.54 J/m²). The dipole is unchecked. Where two metals' barriers were calculated to differ by 0.65 eV or more, the measured difference was typically a third of that, so a ranking of metals is the calculation's, and may not hold in real contacts. The 25 electron barriers that were calculated at 0.6 eV or less, with 1.5 eV or more for holes, were 0.5 eV too low on average. About a fifth of the library was added after this comparison: most of its magnets, ordered alloys and semimetals, every crystal of over 24 atoms, and those with Pr, Nd or a noble gas. Eleven electron barriers with those metals, seven of them Cr's, were then 0.77 eV off, or 0.43 without Cr on BN, which was 2.2 eV too low. Three more were stopped unfinished.", "properties": {"electron barrier": {"bar": "missed, with an error in a change of substrate of 0.63 eV, against a bar of 0.40 and 1.31 for predicting no change", "least_change_taken_as_resolved": "0.65 eV"}, "hole barrier": {"bar": "missed, with an error in a change of substrate of 0.80 eV, against a bar of 0.40 and 1.71 for predicting no change", "least_change_taken_as_resolved": "0.8 eV"}}, "failed": {"a barrier's change between two metals on one substrate": "an error of 0.44 eV, against a bar of 0.40 and 0.38 for predicting no change", "work of separation": "an error in a change of 1.04 J/m², against a bar of 0.45 and 0.54 for predicting no change"}}, "known_limit": "Against measurements of liquid metals on crystals with a gap, this method's works of separation did worse than predicting no change. They are those of ideal, clean faces, and can be many times the measured ones, above all on diamond, SiC and nitrides. Our DFT code often warns that a k-mesh, which is shifted off Γ, lacks the crystal's symmetry. For 107 bulk crystals with that warning, the HSE06 gaps were within 0.1 eV of VASP's. Its effect on the slabs is untested.", "warnings": ["Nothing tests how far the two crystals would react in time, or whether this interface could be grown. Other faces, endings or oxygen contents can give very different values."], "substrate": {"formula": "AlP", "space_group": "F-43m", "lattice_lengths_A": [5.464, 5.464, 5.464], "face": "(110)", "cells_in_the_ending": 1, "outer_planes_before_relaxing": "AlP, AlP at 1.9 Å", "on_the_relaxed_bare_face": "each element's outermost atom lies at a depth of 0.0 Å for P and 0.6 Å for Al", "hse06_gap_eV": 2.27, "r2scan_rvv10_gap_without_spin_orbit_coupling_eV": 1.86, "spin_orbit_coupling_included": false, "bare_ionisation_energy_eV": 6.28, "bare_electron_affinity_eV": 4.02}, "film": {"formula": "RuO2", "space_group": "P4_2/mnm", "lattice_lengths_A": [4.469, 4.469, 3.11], "face": "(100)", "cells_in_the_ending": 1, "outer_planes_before_relaxing": "O, Ru at 0.9 Å, O at 1.7 Å, O at 2.2 Å", "on_the_relaxed_bare_face": "each element's outermost atom lies at a depth of 0.0 Å for O and 0.9 Å for Ru", "note": "The lattice lengths are the unstrained crystal's, and the bare levels the strained film's.", "bare_work_function_eV": 5.78}, "fit": "3 cells of RuO₂(100) on 2 of AlP(110), with [01-1] along [001], in 42.2 Å² and 94 atoms; the film is strained by +1.4% and −0.2% in the plane and −0.7% along its normal", "values": {"electron_barrier_eV": 1.17, "hole_barrier_eV": 1.09, "work_of_separation_J_per_m2": 2.11, "shortest_distance_across_A": 1.66, "interface_dipole_eV": 0.59}, "standard_errors": {}, "definitions": {"electron_barrier_eV": "The substrate's conduction edge less the Fermi level.", "hole_barrier_eV": "The Fermi level less the substrate's valence edge.", "work_of_separation_J_per_m2": "The energy to part the interface into two relaxed slabs, with the film still strained.", "shortest_distance_across_A": "The shortest distance between an atom of the substrate and one of the film.", "interface_dipole_eV": "How far joining raises the film's levels against the substrate's, from where a common vacuum level puts them."}, "search": ["the learned potential PET-MAD, with D3's dispersion, relaxed 32 placings, and has a work of separation of 2.03 J/m² for this one", "AlP ends, before relaxing and in one cell of its face, in AlP, AlP at 1.9 Å", "RuO₂ ends, before relaxing and in one cell of its face, in O, Ru at 0.9 Å, O at 1.7 Å, O at 2.2 Å"], "other_endings": [], "bonding": "shortest distance across 1.66 Å (O–P, the film's atom first); contacts within 1.17 times their covalent radii and 0.7 Å of both atoms' shortest: O–P 2.4 per nm² at 1.66 Å, O–Al 4.7 per nm² at 1.75–1.78 Å, Ru–P 2.4 per nm² at 2.69 Å", "structure": {"cell_A": [[0.0, 5.464, 0.0], [-7.727, 0.0, 0.0], [0.0, 0.0, 46.08]], "symbols": "Al P Al P Al P Al P Al P Al P Al P Al P Al P Al P Al P Al P Al P Al P Al P Al P Al P Al P Al P Al P O Ru O O Ru O O Ru O O Ru O O Ru O O Ru O O Ru O O Ru O O Ru O O Ru O O Ru O O Ru O O Ru O O Ru O O Ru O O Ru O O Ru O O Ru O", "substrate_atoms": 40, "positions_from_the_learned_potential_A": [[-1.94, 2.33, 7.69], [-3.87, 1.22, 7.08], [-3.86, 0.0, 9.11], [-1.93, 4.1, 9.2], [-1.93, 2.72, 11.14], [-3.86, 1.34, 11.1], [-3.86, 0.0, 13.05], [-1.93, 4.1, 13.05], [-1.93, 2.73, 14.98], [-3.86, 1.37, 14.98], [-3.86, 0.0, 16.91], [-1.93, 4.1, 16.91], [-1.93, 2.73, 18.84], [-3.86, 1.37, 18.84], [-3.87, 5.42, 20.71], [-1.91, 4.1, 20.76], [-1.95, 2.71, 22.67], [-3.86, 1.36, 22.56], [-4.11, 0.05, 24.45], [-2.08, 4.2, 24.52], [-5.8, 2.33, 7.69], [-0.0, 1.22, 7.08], [-0.0, 0.0, 9.11], [-5.8, 4.1, 9.2], [-5.79, 2.72, 11.14], [-7.73, 1.34, 11.1], [0.0, 0.0, 13.05], [-5.8, 4.1, 13.05], [-5.8, 2.73, 14.98], [0.0, 1.37, 14.98], [0.0, 0.0, 16.91], [-5.8, 4.1, 16.91], [-5.8, 2.73, 18.84], [0.0, 1.37, 18.84], [-7.72, 0.03, 20.8], [-5.82, 4.08, 20.79], [-5.76, 2.73, 22.75], [-7.72, 1.38, 22.77], [-7.66, 5.29, 24.56], [-5.77, 3.92, 24.75], [-2.02, 0.49, 39.0], [-2.98, 4.58, 38.09], [-1.13, 4.7, 37.24], [-3.73, 0.17, 36.72], [-2.93, 1.78, 35.86], [-2.14, 3.39, 35.0], [-2.14, 0.67, 34.49], [-2.94, 4.52, 33.63], [-1.16, 4.73, 32.77], [-3.73, 0.18, 32.28], [-2.94, 1.78, 31.42], [-2.14, 3.38, 30.56], [-2.14, 0.66, 30.06], [-2.94, 4.5, 29.19], [-1.19, 4.74, 28.36], [-3.72, 0.11, 27.77], [-2.95, 1.75, 27.01], [-2.0, 3.29, 25.91], [-4.6, 4.14, 39.0], [-5.56, 2.76, 38.09], [-3.71, 2.88, 37.24], [-6.3, 3.82, 36.72], [-5.51, 5.42, 35.86], [-4.72, 1.57, 35.0], [-4.72, 4.31, 34.49], [-5.51, 2.7, 33.63], [-3.74, 2.91, 32.77], [-6.31, 3.82, 32.28], [-5.51, 5.42, 31.42], [-4.71, 1.56, 30.55], [-4.71, 4.29, 30.06], [-5.51, 2.67, 29.19], [-3.76, 2.9, 28.26], [-6.36, 3.85, 27.89], [-5.57, 5.39, 26.96], [-4.42, 1.19, 25.78], [-7.18, 2.32, 39.0], [-0.41, 0.94, 38.09], [-6.28, 1.06, 37.24], [-1.15, 2.0, 36.72], [-0.36, 3.6, 35.86], [-7.29, 5.22, 35.0], [-7.29, 2.49, 34.49], [-0.36, 0.88, 33.63], [-6.31, 1.09, 32.77], [-1.16, 2.0, 32.28], [-0.36, 3.6, 31.42], [-7.29, 5.21, 30.55], [-7.28, 2.47, 30.06], [-0.36, 0.88, 29.18], [-6.27, 1.1, 28.31], [-1.17, 2.02, 27.83], [-0.37, 3.68, 27.08], [-7.53, 0.06, 26.29]], "relaxed_positions_A": [[-1.94, 2.33, 7.69], [-3.87, 1.22, 7.08], [-3.86, 0.0, 9.11], [-1.93, 4.1, 9.2], [-1.93, 2.72, 11.14], [-3.86, 1.34, 11.1], [-3.86, 0.0, 13.05], [-1.93, 4.1, 13.05], [-1.93, 2.73, 14.98], [-3.86, 1.37, 14.98], [-3.86, 0.0, 16.91], [-1.93, 4.1, 16.91], [-1.93, 2.73, 18.84], [-3.86, 1.37, 18.84], [-3.87, 5.42, 20.72], [-1.91, 4.1, 20.77], [-1.96, 2.74, 22.7], [-3.86, 1.35, 22.59], [-4.14, 0.07, 24.5], [-2.11, 4.22, 24.58], [-5.8, 2.33, 7.69], [-0.0, 1.22, 7.08], [-0.0, 0.0, 9.11], [-5.8, 4.1, 9.2], [-5.79, 2.72, 11.14], [-7.73, 1.34, 11.1], [0.0, 0.0, 13.05], [-5.8, 4.1, 13.05], [-5.8, 2.73, 14.98], [0.0, 1.37, 14.98], [0.0, 0.0, 16.91], [-5.8, 4.1, 16.91], [-5.8, 2.73, 18.84], [0.0, 1.37, 18.84], [-7.72, 0.04, 20.81], [-5.82, 4.09, 20.79], [-5.76, 2.73, 22.74], [-7.73, 1.39, 22.79], [-7.66, 5.29, 24.59], [-5.79, 3.88, 24.77], [-2.01, 0.48, 39.01], [-2.97, 4.57, 38.1], [-1.12, 4.69, 37.25], [-3.72, 0.16, 36.73], [-2.92, 1.77, 35.87], [-2.13, 3.38, 35.01], [-2.13, 0.65, 34.5], [-2.92, 4.51, 33.64], [-1.15, 4.72, 32.77], [-3.72, 0.16, 32.29], [-2.93, 1.77, 31.43], [-2.13, 3.37, 30.57], [-2.13, 0.65, 30.07], [-2.92, 4.49, 29.2], [-1.17, 4.72, 28.37], [-3.72, 0.11, 27.81], [-2.96, 1.74, 27.04], [-2.01, 3.29, 25.94], [-4.59, 4.12, 39.01], [-5.55, 2.75, 38.1], [-3.7, 2.87, 37.25], [-6.29, 3.8, 36.73], [-5.5, 5.41, 35.87], [-4.71, 1.56, 35.01], [-4.71, 4.29, 34.5], [-5.5, 2.69, 33.64], [-3.72, 2.89, 32.77], [-6.3, 3.81, 32.29], [-5.51, 5.42, 31.43], [-4.7, 1.55, 30.56], [-4.71, 4.29, 30.07], [-5.49, 2.66, 29.21], [-3.75, 2.89, 28.3], [-6.34, 3.83, 27.91], [-5.57, 5.38, 27.0], [-4.47, 1.22, 25.82], [-7.16, 2.3, 39.01], [-0.39, 0.92, 38.1], [-6.27, 1.05, 37.25], [-1.14, 1.98, 36.73], [-0.35, 3.59, 35.87], [-7.28, 5.2, 35.01], [-7.28, 2.47, 34.5], [-0.35, 0.86, 33.64], [-6.3, 1.07, 32.77], [-1.15, 1.98, 32.29], [-0.35, 3.6, 31.43], [-7.28, 5.2, 30.56], [-7.28, 2.47, 30.08], [-0.35, 0.87, 29.19], [-6.26, 1.09, 28.34], [-1.18, 2.0, 27.86], [-0.36, 3.66, 27.09], [-7.5, 0.07, 26.32]], "largest_force_eV_per_A": 0.026}, "run_times": ["structure search with the learned potential PET-MAD and D3 (94 atoms): 180 s on 16 vCPUs (AMD EPYC).", "r²SCAN+rVV10 potentials and edges of a bulk crystal in our DFT code (2 atoms): 12 s on 16 vCPUs (AMD EPYC).", "HSE06 band edges of a bulk crystal in our DFT code (2 atoms): 4 s on 16 vCPUs (AMD EPYC).", "r²SCAN+rVV10 relaxation of a slab in our DFT code, 3 runs (40 to 94 atoms): 40 to 90 s each on 16 vCPUs (AMD EPYC).", "r²SCAN+rVV10 single point of a slab in our DFT code, 3 runs (40 to 94 atoms): 28 to 126 s each on 16 vCPUs (AMD EPYC, Intel Xeon)."]}